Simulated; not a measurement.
{"reaction": "Co(tmeda)Cl2 + SiHCl3 → Co(SiCl3)(tmeda)Cl + HCl", "what": "Silylation in the gas: the SiCl3 of SiHCl3 takes the place of Cl on Co, and that leaves with its H.", "abbreviations": {"tmeda": "tetramethylethylenediamine, C6H16N2"}, "about": "One reaction of two uncharged molecules in the gas. The first is a precursor for atomic layer or chemical vapour deposition, a fragment of one or the product of its earlier exchanges, and the other a co-reactant, etchant, by-product or radical that it may meet. Such reactions run where doses overlap, and are only analogues of those on a surface. The reaction was listed by rule, so the same pair may react faster in another way, and its molecules may never have been made. Each is taken as a monomer, though some, such as BH3 and many of Al's, dimerise. Formulas show which atoms are joined, and no multiple bonds.", "method": {"program": "PySCF 2.15.1, in Gaussian basis sets with density fitting. Elements beyond Kr have scalar-relativistic core potentials, and lighter ones no relativity.", "search": "The learned potential OrbMol-v2 searched each molecule's shapes, conformers and spins. It sought the path from random guesses with the bonds half made, and by drawing the free molecules together, and followed each saddle down on both sides. Isomers of one complex are taken to interconvert freely.", "structures": "The lowest few forms of each molecule and the lowest path's saddles were relaxed in ωB97X-D3(BJ), in def2-TZVP with def2-SVP on C and H. So were that path's intermediates, and the reactants' complex and the deepest one where the potential binds them by over 34 kJ/mol, in one whole spin. That functional also gave the harmonic vibrations (by finite differences), the dipoles, the Mayer bond orders and the Hirshfeld charges, whose free atoms are spherical, spin-restricted Hartree–Fock ones.", "energies": "Single points on those structures in def2-TZVPD, with no counterpoise correction. ωB97M-V is the main method, and each molecule has the spin that is lowest in it. Open shells are unrestricted, and so is a singlet saddle, pair's complex or molecule with a partly filled d shell, where ωB97X-D3(BJ) finds that lower. Those states were tested for stability only in that functional, from which the others start. The d⁰ molecules of Cr, Ru and Os were tested too, unless a doubt says otherwise, but are taken as open shells only where all four functionals prefer that by 8 kJ/mol or more, since exact exchange favours it. Other singlet molecules are restricted and untested. r²SCAN has no exact exchange, and usually puts barriers too low. Spin–orbit coupling is left out, but for the levels of free O, OH and halogen atoms, which are from separate first-order PBE0 runs in our DFT code.", "thermal_terms": "Ideal gases at 1 bar, of rigid rotors with unscaled harmonic vibrations, each in one conformer. The entropy of modes under about 100 cm⁻¹ is damped by Grimme's formula. All the methods share these terms.", "rates": "Transition-state theory from the free reactants over each saddle, with Eckart's tunnelling. That is in series with their meeting, as hard spheres 5 Å across, and with the products' parting, by detailed balance with such a meeting (or for a single product, with its falling apart at kT/h). They're forward rates, in the limit of high pressure, with any complex in a steady state. An error of 10 kJ/mol changes one eightfold at 300 °C. The shared entropies' error can be tenfold too, and isn't in the spread."}, "known_errors": ["Against measurements on small molecules, ωB97M-V missed three of our five marks. Its reaction enthalpies are off by 7 kJ/mol on average (8%) in 27 cases with no transition metal, which passed, and by 20 (24%) in 14 with one, which missed. Its 16 rates of abstraction are off threefold on average, which passed. Its 12 other rates are off twentyfold, and their changes between like cases by 106%, which missed. The worst are its only two of transition metals: Ti(NMe2)4 with NH3 is ten million times too slow, for no known reason, and Fe(CO)4 with H2, which changes spin, 20,000 times too fast. Its 20 activation energies are off by 7 kJ/mol (42%), which missed. In that order CCSD(T), which lacks that Ti case, is off by 6%, 16%, elevenfold, eightfold and 21%. Four more cases have no calculated rate. Nearly all the rates are of silanes and germanes, and none is of Mo, W, Ru, Rh or Ir, nor of an exchange between centres, a silylation, an addition to an oxo or a transfer of O.", "In 47 random cases with a rate, most of them small, a separate search from other random starts gave one over ten times higher in 1 (2%), by 300,000 times, and over ten times lower in 2.", "DFT refines only the potential's lowest saddle for a stage, unless that fails. "], "molecules": {"Co(tmeda)Cl2": {"spin": "quartet", "reacting_bonds": ["Co–Cl 2.21 Å, order 0.85"], "charges_e": ["Co +0.26"], "dipole_D": 8.75, "symmetry_number": 2}, "SiHCl3": {"spin": "singlet", "reacting_bonds": ["H–Si 1.47 Å, order 0.94"], "dipole_D": 0.83, "symmetry_number": 3}, "Co(SiCl3)(tmeda)Cl": {"spin": "quartet", "reacting_bonds": ["Co–Si 2.38 Å, order 0.87"], "charges_e": ["Co +0.19"], "dipole_D": 10.0, "symmetry_number": 1}, "HCl": {"spin": "singlet", "reacting_bonds": ["H–Cl 1.28 Å, order 0.99"], "dipole_D": 1.26, "symmetry_number": 1}}, "reaction_enthalpy_at_298_K_kJ_mol": {"ωB97M-V": 99.0, "PW6B95-D3(BJ)": 96.6, "PBE0-D3(BJ)": 90.0, "r²SCAN-D4": 91.9, "range": "9.0 kJ/mol, 10% of their mean size", "signs": "agree"}, "of_which_zero_point_kJ_mol": -6.4, "reaction_entropy_at_298_K_J_mol_K": -22.0, "ωB97M-V_reaction_free_energy_at_1_bar_kJ_mol": {"100 °C": 108.1, "200 °C": 111.4, "300 °C": 114.8, "400 °C": 118.2}, "paths": [{"whole_spin": "quartet", "tries": 160, "path": "The lowest found. A lower one may exist.", "stages": [{"saddle_between": "the reactants' complex and the products' complex, by descents in DFT", "imaginary_mode_cm-1": "70i", "enthalpy_over_the_free_reactants_at_298_K_kJ_mol": {"ωB97M-V": 151.7, "PW6B95-D3(BJ)": 142.4, "PBE0-D3(BJ)": 136.4, "r²SCAN-D4": 136.1, "range": "15.6 kJ/mol, 11% of their mean size", "signs": "agree"}, "of_which_zero_point_kJ_mol": -4.0, "entropy_at_298_K_J_mol_K": -176.2, "parting": ["Co–Cl 2.71 Å, order 0.28", "H–Si 2.24 Å, order 0.12"], "forming": ["Co–Si 2.50 Å, order 0.74", "H–Cl 1.35 Å, order 0.76"], "charge_on_the_first_reactants_atoms_e": 0.26, "spin_on_them": 2.89, "structure_Å": "Co 0.00 0.00 0.00; C 2.36 0.57 1.84; H 1.70 0.55 2.72; H 2.60 -0.47 1.57; H 3.29 1.10 2.12; N 1.68 1.24 0.72; C 1.22 2.57 1.17; H 2.06 3.16 1.56; H 0.47 2.45 1.96; H 0.75 3.11 0.33; C 2.61 1.39 -0.42; H 3.26 2.27 -0.28; H 3.27 0.51 -0.43; C 1.85 1.49 -1.73; H 2.55 1.61 -2.57; H 1.20 2.38 -1.71; N 0.99 0.31 -1.91; C 1.78 -0.90 -2.22; H 2.40 -0.74 -3.12; H 1.10 -1.74 -2.37; H 2.44 -1.16 -1.38; C 0.02 0.53 -3.00; H -0.67 -0.33 -3.03; H 0.53 0.64 -3.97; H -0.57 1.43 -2.79; Cl -0.92 -1.95 -0.57; Cl -1.83 1.97 -0.32; Cl -2.99 -0.97 2.34; Si -1.02 -0.39 2.24; H -1.58 1.15 0.72; Cl -0.88 1.02 3.80; Cl 0.07 -1.99 3.00"}], "lowest_complexes_found": [{"what": "the reactants' complex", "enthalpy_over_the_free_reactants_at_298_K_kJ_mol": {"ωB97M-V": -24.4, "PW6B95-D3(BJ)": -25.2, "PBE0-D3(BJ)": -22.2, "r²SCAN-D4": -18.5, "range": "6.7 kJ/mol, 30% of their mean size", "signs": "agree"}, "entropy_at_298_K_J_mol_K": -164.9, "parting": ["Co–Cl 2.23 Å, order 0.79", "H–Si 1.46 Å, order 0.95"], "forming": ["Co–Si 4.42 Å, order 0.00", "H–Cl 2.96 Å, order 0.00"], "charge_on_the_first_reactants_atoms_e": 0.01, "spin_on_them": 3.0}]}], "rates": {"°C": [100, 200, 300, 400], "log10_rate_constant_cm3_per_molecule_and_s": {"ωB97M-V": [-37.0, -32.4, -29.4, -27.3], "PW6B95-D3(BJ)": [-35.7, -31.4, -28.6, -26.6], "PBE0-D3(BJ)": [-34.8, -30.7, -28.0, -26.1], "r²SCAN-D4": [-34.8, -30.7, -28.0, -26.1], "range": [2.2, 1.7, 1.4, 1.2]}, "ωB97M-V_log10_chance_per_collision": [-27.4, -22.9, -19.9, -17.8], "ωB97M-V_limited_at_300_°C_by": "a saddle", "ωB97M-V_tunnelling_factor_at_the_highest_saddle": [1.0, 1.0, 1.0, 1.0]}, "run_times": ["search over shapes, conformers and spins, with the learned potential OrbMol-v2, 2 runs (27 to 30 atoms): 89 to 195 s each on 16 vCPUs (AMD EPYC).", "ωB97X-D3(BJ) relaxations and vibrations, and single points in four functionals, in PySCF (27 atoms): 9,839 s on 16 vCPUs (AMD EPYC).", "search over shapes, conformers and spins, with the learned potential OrbMol-v2, 2 runs (2 to 5 atoms): 10 to 15 s each on 4 vCPUs (AMD EPYC).", "ωB97X-D3(BJ) relaxations and vibrations, and single points in four functionals, in PySCF (5 atoms): 83 s on 8 vCPUs (Intel Xeon).", "ωB97X-D3(BJ) relaxations and vibrations, and single points in four functionals, in PySCF (30 atoms): 11,821 s on 32 vCPUs (Intel Xeon).", "ωB97X-D3(BJ) relaxations and vibrations, and single points in four functionals, in PySCF (2 atoms): 8 s on 4 vCPUs (AMD EPYC).", "search for a reaction's path, with the learned potential OrbMol-v2, 2 runs (32 atoms): 2,136 to 2,186 s each on 16 vCPUs (AMD EPYC).", "ωB97X-D3(BJ) saddle search and vibrations, and single points in four functionals, in PySCF (32 atoms): 43,864 s on 32 vCPUs (Intel Xeon).", "ωB97X-D3(BJ) relaxation of a complex, its vibrations, and single points in four functionals, in PySCF (32 atoms): 12,670 s on 32 vCPUs (AMD EPYC)."]}